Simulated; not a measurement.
{"reaction": "MoCp2 + Si(OH)(NH2)3 → MoH(OSi(NH2)3)Cp2", "site": "Si(OH)(NH2)3 stands for a silanol on nitride. The surface is silicon nitride.", "fragment": "MoCp2 is a fragment of the precursor MoH2Cp2, and the cost of making it is left out.", "what": "Oxidative addition. It breaks H–O, and makes Mo–H and Mo–O.", "abbreviations": {"Cp": "cyclopentadienyl, C5H5"}, "about": "In area-selective deposition, unwanted growth often starts at a few sites or flaws of the surface that should stay bare. This is one first reaction at such a site, of a precursor, a fragment of one, an inhibitor, a co-reactant or a by-product. The second reactant is a small molecule that stands for one site of a surface, and its other groups only cap the bonds that would go on into the solid. It's free in the gas, so it lacks the solid's stiffness, crowding and neighbouring sites, and a cap that bends round and binds can set a value or a trend. Each molecule is taken as a monomer, though some dimerise, as many of Al's do. The entropies and rates are those of two free molecules, so they don't give a chance of sticking to a surface. The reaction was listed by rule, so the same pair may react faster in another way, and its molecules may never have been made. A complex may be held by a cap, and needn't be the lowest. Formulas show which atoms were joined at the start, and no multiple bonds.", "method": {"program": "PySCF 2.15.1, in Gaussian basis sets with density fitting. Elements beyond Kr have scalar-relativistic core potentials, and lighter ones no relativity.", "search": "The learned potential OrbMol-v2 searched each molecule's shapes, conformers and spins. It sought the path from random guesses with the bonds half made, and by drawing the free molecules together, and followed each saddle down on both sides. Isomers of one complex are taken to interconvert freely.", "structures": "The lowest few forms of each molecule and the lowest path's saddles were relaxed in ωB97X-D3(BJ), in def2-TZVP with def2-SVP on C and H. So were that path's intermediates, and the reactants' complex and the deepest one where the potential binds them by over 34 kJ/mol, in one whole spin. That functional also gave the harmonic vibrations (by finite differences), the dipoles, the Mayer bond orders and the Hirshfeld charges, whose free atoms are spherical, spin-restricted Hartree–Fock ones.", "energies": "Single points on those structures in def2-TZVPD, with no counterpoise correction. ωB97M-V is the main method, and each molecule has the spin that is lowest in it. Open shells are unrestricted, and so is a singlet saddle, pair's complex or molecule with a partly filled d shell, where ωB97X-D3(BJ) finds that lower. Those states were tested for stability only in that functional, from which the others start. The d⁰ molecules of Cr, Ru and Os were tested too, unless a doubt says otherwise, but are taken as open shells only where all four functionals prefer that by 8 kJ/mol or more, since exact exchange favours it. Other singlet molecules are restricted and untested. r²SCAN has no exact exchange, and usually puts barriers too low. Spin–orbit coupling is left out, but for the levels of free O, OH and halogen atoms, which are from separate first-order PBE0 runs in our DFT code.", "thermal_terms": "Ideal gases at 1 bar, of rigid rotors with unscaled harmonic vibrations, each in one conformer. The entropy of modes under about 100 cm⁻¹ is damped by Grimme's formula. All the methods share these terms.", "rates": "Transition-state theory from the free reactants over each saddle, with Eckart's tunnelling. That is in series with their meeting, as hard spheres 5 Å across, and with the products' parting, by detailed balance with such a meeting (or for a single product, with its falling apart at kT/h). They're forward rates, in the limit of high pressure, with any complex in a steady state. An error of 10 kJ/mol changes one eightfold at 300 °C. The shared entropies' error can be tenfold too, and isn't in the spread."}, "known_errors": ["Against measurements on small molecules, ωB97M-V missed three of our five marks. Its reaction enthalpies are off by 7 kJ/mol on average (8%) in 27 cases with no transition metal, which passed, and by 20 (24%) in 14 with one, which missed. Its 16 rates of abstraction are off threefold on average, which passed. Its 12 other rates are off twentyfold, and their changes between like cases by 106%, which missed. The worst are its only two of transition metals: Ti(NMe2)4 with NH3 is ten million times too slow, for no known reason, and Fe(CO)4 with H2, which changes spin, 20,000 times too fast. Its 20 activation energies are off by 7 kJ/mol (42%), which missed. In that order CCSD(T), which lacks that Ti case, is off by 6%, 16%, elevenfold, eightfold and 21%. Four more cases have no calculated rate. Nearly all the rates are of silanes and germanes, and none is of Mo, W, Ru, Rh or Ir, nor of an exchange between centres, a silylation, an addition to an oxo or a transfer of O.", "In 47 random cases with a rate, most of them small, a separate search from other random starts gave one over ten times higher in 1 (2%), by 300,000 times, and over ten times lower in 2.", "DFT refines only the potential's lowest saddle for a stage, unless that fails. ", "No site's model was checked against a measurement on a surface. So a small difference between two sites may be chance."], "molecules": {"MoCp2": {"spin": "triplet", "other_spins_over_it_kJ_mol": {"singlet, as one determinant that mixes spins (⟨S²⟩ is 0.99 in ωB97M-V), so the pure spin's gap can be twice this": {"ωB97M-V": 22.6, "PW6B95-D3(BJ)": 20.4, "PBE0-D3(BJ)": 22.7, "r²SCAN-D4": 25.3}}, "charges_e": ["Mo +0.36"], "dipole_D": 0.05, "symmetry_number": 10}, "Si(OH)(NH2)3": {"spin": "singlet", "reacting_bonds": ["H–O 0.96 Å, order 0.94"], "dipole_D": 1.44, "symmetry_number": 1}, "MoH(OSi(NH2)3)Cp2": {"spin": "singlet", "reacting_bonds": ["Mo–H 1.65 Å, order 0.82", "Mo–O 2.05 Å, order 0.65"], "charges_e": ["Mo +0.51"], "dipole_D": 2.77, "symmetry_number": 1}}, "the_parted_bond_in_the_product": "H–O 2.43 Å, order 0.00", "reaction_enthalpy_at_298_K_kJ_mol": {"ωB97M-V": -85.3, "PW6B95-D3(BJ)": -98.2, "PBE0-D3(BJ)": -87.1, "r²SCAN-D4": -109.1, "range": "23.8 kJ/mol, 25% of their mean size", "signs": "agree"}, "of_which_zero_point_kJ_mol": 7.9, "reaction_entropy_at_298_K_J_mol_K": -209.3, "ωB97M-V_reaction_free_energy_at_1_bar_kJ_mol": {"100 °C": -6.9, "200 °C": 14.4, "300 °C": 35.7, "400 °C": 56.9}, "paths": [{"whole_spin": "singlet", "tries": 224, "path": "The lowest found. A lower one may exist.", "stages": [{"saddle_between": "the reactants' complex and the product, by descents on the potential, whose saddle is like this one", "imaginary_mode_cm-1": "1332i", "enthalpy_over_the_free_reactants_at_298_K_kJ_mol": {"ωB97M-V": 41.1, "PW6B95-D3(BJ)": 25.3, "PBE0-D3(BJ)": 32.5, "r²SCAN-D4": 16.2, "range": "24.9 kJ/mol, 87% of their mean size", "signs": "agree"}, "of_which_zero_point_kJ_mol": -0.7, "entropy_at_298_K_J_mol_K": -204.9, "parting": ["H–O 1.26 Å, order 0.36"], "forming": ["Mo–H 1.77 Å, order 0.47", "Mo–O 2.19 Å, order 0.28"], "charge_on_the_first_reactants_atoms_e": 0.14, "structure_Å": "Mo 0.00 0.00 0.00; C -0.07 1.80 -1.31; H -0.72 1.89 -2.17; C -0.36 2.26 0.02; H -1.28 2.74 0.35; C 0.81 2.02 0.81; H 0.89 2.19 1.88; C 1.82 1.43 0.02; H 2.83 1.18 0.35; C 1.27 1.29 -1.30; H 1.81 0.91 -2.16; C -0.90 -1.20 -1.65; H -1.41 -0.76 -2.50; C -1.52 -1.65 -0.44; H -2.58 -1.61 -0.21; C -0.50 -2.23 0.36; H -0.64 -2.59 1.38; C 0.75 -2.16 -0.30; H 1.70 -2.57 0.05; C 0.50 -1.51 -1.56; H 1.24 -1.34 -2.34; N -2.10 -0.19 4.33; H -2.37 0.09 5.26; H -2.10 -1.19 4.23; Si -0.96 0.74 3.44; N 0.64 1.00 4.05; H 0.77 1.39 4.97; H 1.33 0.29 3.86; N -1.64 2.31 3.41; H -2.63 2.45 3.29; H -1.10 3.13 3.17; O -0.76 -0.08 2.05; H -1.41 0.27 1.03"}]}, {"whole_spin": "triplet", "tries": 224, "path": "The lowest found. A lower one may exist.", "stages": [{"saddle_between": "the reactants' complex and the product, by descents in DFT", "imaginary_mode_cm-1": "744i", "enthalpy_over_the_free_reactants_at_298_K_kJ_mol": {"ωB97M-V": 117.3, "PW6B95-D3(BJ)": 102.5, "PBE0-D3(BJ)": 109.2, "r²SCAN-D4": 89.0, "range": "28.3 kJ/mol, 27% of their mean size", "signs": "agree"}, "of_which_zero_point_kJ_mol": -0.9, "entropy_at_298_K_J_mol_K": -199.7, "parting": ["H–O 1.62 Å, order 0.10"], "forming": ["Mo–H 1.67 Å, order 0.69", "Mo–O 2.75 Å, order 0.26"], "other_bonds_between_the_two": ["Mo–N 2.97 Å, order 0.12"], "charge_on_the_first_reactants_atoms_e": 0.44, "spin_on_them": 1.8, "structure_Å": "Mo 0.00 0.00 0.00; C 0.87 0.60 -2.05; H 1.93 0.78 -2.22; C -0.10 1.56 -1.66; H 0.09 2.61 -1.44; C -1.37 0.91 -1.61; H -2.32 1.38 -1.33; C -1.18 -0.45 -1.98; H -1.96 -1.21 -2.02; C 0.20 -0.64 -2.26; H 0.68 -1.58 -2.54; C 0.40 -0.86 2.16; H 0.91 -1.82 2.30; C -0.99 -0.65 2.02; H -1.76 -1.42 2.06; C -1.22 0.73 1.81; H -2.19 1.21 1.67; C 0.04 1.39 1.81; H 0.21 2.46 1.67; C 1.05 0.40 2.02; H 2.12 0.58 2.10; N 2.04 -3.83 1.21; H 1.82 -4.81 1.27; H 2.98 -3.67 1.54; Si 1.60 -2.93 -0.22; N 1.90 -3.68 -1.77; H 1.67 -4.65 -1.90; H 2.81 -3.49 -2.16; N -0.16 -2.96 -0.14; H -0.66 -3.26 -0.96; H -0.59 -3.35 0.69; O 2.29 -1.51 -0.18; H 1.67 -0.02 -0.08"}], "lowest_complexes_found": [{"what": "the reactants' complex", "enthalpy_over_the_free_reactants_at_298_K_kJ_mol": {"ωB97M-V": -29.6, "PW6B95-D3(BJ)": -29.2, "PBE0-D3(BJ)": -32.1, "r²SCAN-D4": -31.2, "range": "2.9 kJ/mol, 10% of their mean size", "signs": "agree"}, "entropy_at_298_K_J_mol_K": -157.4, "parting": ["H–O 0.97 Å, order 0.89"], "forming": ["Mo–H 2.75 Å, order 0.05", "Mo–O 3.72 Å, order 0.00"], "charge_on_the_first_reactants_atoms_e": 0.04, "spin_on_them": 1.98}]}], "rates": {"whole_spin": "singlet", "°C": [100, 200, 300, 400], "log10_rate_constant_cm3_per_molecule_and_s": {"ωB97M-V": [-22.3, -21.2, -20.4, -19.8], "PW6B95-D3(BJ)": [-20.2, -19.5, -18.9, -18.5], "PBE0-D3(BJ)": [-21.2, -20.2, -19.6, -19.1], "r²SCAN-D4": [-19.0, -18.5, -18.1, -17.8], "range": [3.3, 2.7, 2.3, 2.0]}, "ωB97M-V_log10_chance_per_collision": [-12.8, -11.7, -10.9, -10.3], "ωB97M-V_limited_at_300_°C_by": "a saddle", "ωB97M-V_tunnelling_factor_at_the_highest_saddle": [3.6, 2.1, 1.7, 1.4]}, "doubts": ["Some of these results are doubtful; see the notes after them."], "notes_on_the_results": {"doubts": ["The rate is the singlet path's, which the reactants in their lowest spins can reach only by a change of spin. That crossing wasn't calculated, and can make it far slower.", "The triplet path, which the reactants enter with no crossing, gives a log10 rate constant of -27.2 at 300 °C in ωB97M-V, which is what would remain if they never crossed on the way in."]}, "run_times": ["search over shapes, conformers and spins, with the learned potential OrbMol-v2, 2 runs (12 to 21 atoms): 25 to 271 s each on 4 vCPUs (AMD EPYC, Intel Xeon).", "ωB97X-D3(BJ) relaxations and vibrations, and single points in four functionals, in PySCF, 2 runs (12 to 21 atoms): 212 to 5,452 s each on 8 vCPUs (AMD EPYC).", "search over shapes, conformers and spins, with the learned potential OrbMol-v2 (33 atoms): 322 s on 16 vCPUs (Intel Xeon).", "ωB97X-D3(BJ) relaxations and vibrations, and single points in four functionals, in PySCF (33 atoms): 6,705 s on 32 vCPUs (AMD EPYC).", "search for a reaction's path, with the learned potential OrbMol-v2, 4 runs (33 atoms): 1,528 to 2,252 s each on 16 vCPUs (AMD EPYC).", "ωB97X-D3(BJ) saddle search and vibrations, and single points in four functionals, in PySCF, 2 runs (33 atoms): 3,857 to 12,386 s each on 32 vCPUs (AMD EPYC, Intel Xeon).", "ωB97X-D3(BJ) relaxation of a complex, its vibrations, and single points in four functionals, in PySCF (33 atoms): 5,915 s on 32 vCPUs (AMD EPYC)."]}